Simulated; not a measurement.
{"formula": "Y3RuO7", "space_group": "Amm2", "property": "orbital make-up of the electronic states", "method": {"name": "r²SCAN, with Löwdin's projections of the states", "program": "our DFT code", "known_error": "In our tests on 61 crystals, our DFT code and VASP agreed within 0.05 eV on a centre and 1 point on a share nine times in ten, but another choice of orbitals often changes a share by 10 to 60% of itself, and typically moves a centre by 0.1 eV, or by 0.3 for an early metal's d and 0.7 for a metal's p."}, "notes": ["Our DFT code projects the states on free atoms' orbitals, made orthogonal by Löwdin's method, and our own script averages over energy, so counts and shares are approximate.", "A shell's centre is the mean energy of the middle 80% of its filled states, over all its element's atoms, and its marks are the means around their 10% and 90% points. Its count includes its share of the bonds, so a formally empty shell has one too.", "What a shell has below the lowest energy that is counted, as in the 2s bands of N, O and F, is left out, so its count can be short.", "Energies are from the valence-band top, and states are counted down to −12 eV. A shell may have gaps between its marks, so its centre is a mean and needn't be a level. Weight in a distant band can pull a mark far out, and the centre too.", "The shares of the highest filled and the lowest empty state are means over any states that are degenerate with them. Those within 0.3 eV can differ, since a flatter band nearby can outweigh that state.", "The rest of the states lies in shells that aren't named, such as most elements' outer s, or in no orbital, as between the atoms. Most metals' empty p shells aren't projected on, so their neighbours' counts and shares take in part of that weight.", "The d shell of Y is wide enough to take in part of the neighbours' states, so its weight in the filled states can be too high.", "The remaining notes are on the crystal's structure and ground state.", "r²SCAN can choose the wrong magnetic order, or give one to a crystal that really has none."], "caution": "The crystal's structure or ground state is in some doubt; see the notes after the results.", "values": {"filled_shells": {"Y 4d": {"electrons_per_atom": 1.1, "centre_eV": -2.79, "lower_mark_eV": -4.9, "upper_mark_eV": -1.3}, "Ru 4d": {"electrons_per_atom": 5.5, "centre_eV": -4.2, "lower_mark_eV": -6.3, "upper_mark_eV": -0.3}, "O 2p": {"electrons_per_atom": 4.9, "centre_eV": -2.46, "lower_mark_eV": -5.1, "upper_mark_eV": -0.9}}, "shares_within_0.3_eV_of_the_valence_band_top_percent": {"O 2p": 59, "Ru 4d": 35, "Y 4d": 4, "the rest": 3}, "shares_within_0.3_eV_of_the_conduction_band_bottom_percent": {"Ru 4d": 64, "O 2p": 27, "Y 4d": 5, "the rest": 4}, "shares_of_the_highest_filled_state_percent": {"O 2p": 60, "Ru 4d": 35, "Y 4d": 2, "the rest": 3}, "shares_of_the_lowest_empty_state_percent": {"Ru 4d": 68, "O 2p": 19, "Y 4d": 8, "the rest": 5}}, "structure": {"cell": {"a": 7.319, "b": 10.437, "c": 7.344}, "sites": [["Y", "4c", 0.2477, 0, 0], ["Y", "4d", 0, 0.2228, 0.3244], ["Y", "4e", 0.5, 0.2297, 0.7377], ["Ru", "4c", 0.2514, 0, 0.5339], ["O", "2a", 0, 0, 0.4536], ["O", "2b", 0.5, 0, 0.6233], ["O", "4d", 0, 0.1344, 0.0525], ["O", "4e", 0.5, 0.1326, 0.0079], ["O", "8f", 0.2139, 0.1274, 0.7287], ["O", "8f", 0.289, 0.1305, 0.3552]], "relaxed_in": "r²SCAN", "starting_structure": "a guess, made by putting other elements into another crystal's structure, and relaxing or resizing it with learned potentials"}, "ground_state": {"method": "r²SCAN", "program": "our DFT code", "energy_above_hull_meV_per_atom": 0, "magnetic_order": "antiferromagnetic"}, "notes_on_the_results": {"notes": ["The remaining notes are on the crystal's structure and ground state.", "The crystal's relaxation began in space group Cmcm with 22 atoms in the primitive cell, and didn't keep that symmetry.", "The pattern of the opposed spins is in doubt, since the order that was lowest in rougher runs seems to lack a change of structure by which the ground state gained.", "Without a U, the gap in r²SCAN of a compound with moments on an open d shell can be several times too narrow.", "The ground state leaves out spin–orbit coupling, which is strong on Ru, and can change or remove the moments, and with them the order and any gap."]}, "run_times": {"this_property": ["Our DFT code, r²SCAN single point with density of states (44 atoms, 36 k-points, 324-point k-mesh for the density of states, spin-polarised): 11 min on 16 vCPUs (AMD EPYC)."]}}